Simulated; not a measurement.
{"film": "amorphous InGaZnO₄ (cooled at 270 K/ps)", "defect": "two H in an oxygen vacancy", "series": "Pairs of H in oxygen vacancies in amorphous InGaZnO₄ (cooled at 270 K/ps), from site to site", "method": "Plane-wave PAW DFT in our DFT code, at the one k-point (¼, ¼, ¼) and at the film's own fixed lattice. r²SCAN found the structures, with the middle of a smooth cutoff at 330 eV in the searches and then at 540 eV. HSE06, DD-PBE0 and HISS are single points at those structures, at 510 eV. DD-PBE0 has 1/ε∞ = 0.279 of exact exchange, by the film's calculated ε∞, and HISS is a double range-separated hybrid. An even number of electrons was relaxed without spin, and then tested for a lower magnetic state in r²SCAN, but in the hybrids only at saddles with a narrow gap. \"HSE06, relaxed\" is no single point, but has each structure converged again in HSE06. At each charge DFT relaxed starting structures about the site, and for a full shell that stayed there a learned potential proposed more. The lowest form at the site was taken, which needn't be the lowest in the cell. Where hops were searched, it then settled, step by step, into any lower minimum that it reaches with its electrons kept, either over less than 0.2 eV or, if that minimum is no hop away, by a way no higher than its lowest hop. Values are for the settled form unless they say otherwise. At charge 0 only forms with both H on metals were searched, and others may lie lower. At +2, which was searched less widely, the pair is H₂, or one H on metal with a hydroxyl near it. A hop moves an O or H by over 1.5 Å to another site, or changes what an H is bonded to. It keeps any trapped electrons at every minimum and saddle on its way, and in r²SCAN has a barrier back of at least 0.15 eV. Its barrier is r²SCAN's highest saddle over the start, with no zero-point energy or correction for images. Where it has several, those within 0.1 eV of that one were tested too, and some lower ones, as where its prefactor is large. Its rate adds the waiting time over any of them that lengthens the wait by a quarter or more in some method. An untested one may still be the slowest. A rate is along that one way, and counts no time in any minimum but the start. A hop's end may fall further. A single hop may be undone, so these aren't the activation energies of diffusion. Climbing-image nudged elastic bands (NEBs) ran towards the likeliest neighbouring minima. A saddle was sought at each hump, and any that converged was relaxed down both sides, until saddles, or NEBs with no hump, joined the two ends, or a few rounds had run. The lowest hops found are given, with each sort of end in turn. Rates are from harmonic transition-state theory with quantum modes and no thermal expansion, times Skodje and Truhlar's tunnelling factor for a parabolic barrier. A prefactor is one saddle's rate divided by exp(−barrier/kT), so it includes the zero-point energy, which the barrier leaves out. Every method's rate has r²SCAN's prefactor, in which any other mode within 15 cm⁻¹ of zero counts as 15. The modes are the whole cell's, at the lower cutoff. Structures and charges are r²SCAN's. In, Ga and Zn count as bonded to O within 2.65, 2.35 and 2.5 Å, and to H within 2.45, 2.2 and 2.25. A bond to O is broken or made if it passes that by 0.15 Å on both sides. Coordinates are in Å from the O, the vacant site, the H or the middle of two H.", "film's_making": "The film is modelled by 8 cubic, periodic and stoichiometric cells of 168 atoms, with no surface and no hydrogen of their own. A learned potential cooled each from a melt, at 270 K/ps from 1,900 to 700 K, at no pressure. r²SCAN relaxed the cells to zero pressure, though a cube keeps a shear stress of about 1 GPa, and aged them: it put a vacancy (neutral, and +2) or a proton at each O, or a hydride beside each metal atom, relaxed, undid that and relaxed again, and kept any form that was over 0.04 eV lower with no O–O or metal–metal bond. A wider search can still find lower ones. A sputtered or ALD film isn't made so, and its structure may differ.", "known_errors": "At 34 sites r²SCAN's search was repeated with twice the effort and another seed. Of their 50 lowest barriers, 37 stayed within 0.05 eV. The rest moved by a median of 24%, and three several-fold, mostly as the defect began in another form. At the full cutoff and with opposite finite differences, 12 hops' r²SCAN prefactors moved by 0.08 of a decade (root mean square; 20%), but the harmonic approximation itself wasn't tested. Converged again in cells eight times as large, in r²SCAN at the lower cutoff, 61 barriers moved by 0.10 eV (root mean square; 12% of their mean), and most where the defect rearranges the film widely. Nine more had saddles whose filled level lay over r²SCAN's conduction edge or within 0.3 eV of it, and at least four of those ionised. Even with their electrons kept at the defect, the nine fell by 25% on average (17% in HSE06 at those structures), and two by over 75%. At the same structures, 31 r²SCAN barriers differed in VASP by 0.05 eV (root mean square; 6%). Against the RPA at the same structures, 36 barriers of defects with H were on average 12% lower in r²SCAN, and 7 to 8% in HSE06 and DD-PBE0, while HISS's scattered by 12%. For 24 of bare vacancies, the root mean square difference was 5% in HSE06 and DD-PBE0, 10% in r²SCAN and 14% in HISS.", "lab_check": "We found no measured barrier or rate that is known to be this defect's, so these values are unchecked. Models of films' anneals and transistors' drift that were built on like calculations have missed their tests against measurements.", "cell": {"atoms": "In24 Ga24 Zn24 O96", "side_Å": 13.05, "film's_density_g/cm³": 5.75}, "site": "cell 2, site 133 (InGaZn2), an O that was chosen at random, apart from its cell's others", "charges": [{"charge": "0", "start": {"vacant_O_site_in_the_perfect_film": {"its_metals_(and_how_many_O_each_has)": "Ga at 1.87 Å (4 O), Zn at 2.03 Å (4 O), Zn at 2.05 Å (4 O), In at 2.26 Å (6 O)", "Bader_charge_e": -1.31}, "hydrogen_is": "two H on metals", "hydrogen": [{"nearest_O_Å": 2.433, "its_metals": "In at 1.73 Å (5 O)", "other_H_Å": 2.473, "Bader_charge_e": -0.35}, {"nearest_O_Å": 2.711, "its_metals": "Ga at 1.65 Å (3 O), Zn at 1.83 Å (3 O)", "other_H_Å": 2.473, "Bader_charge_e": -0.43}]}, "search": "91 relaxations at neighbouring places, 39 NEBs and 36 saddles", "ionising": "It can give electrons to the conduction band, as it becomes one H on metal and a hydroxyl. In r²SCAN the lowest such way found has its top 0.61 eV over the start. That is only an upper bound, and has no rate, since the band lies well over its true edge at this k-point.", "hops": [{"hop": "H moves among the metals", "saddles_on_the_way": 2, "at_the_highest": "a rearrangement on the way", "H_moves_Å": [1.57, 1.43], "film's_change": {"furthest_move": "In by 0.90 Å", "move_over_0.5_Å": "1 In, 3 O and 2 Zn", "bonds_broken": "2 In–O and 1 Zn–O", "bonds_made": "4 In–O and 1 Zn–O"}, "saddle": {"its_unstable_mode_moves_most": "H", "hydrogen": [{"nearest_O_Å": 2.429, "its_metals": "In at 1.80 Å (5 O), Ga at 1.95 Å (3 O)", "other_H_Å": 2.286, "Bader_charge_e": -0.4}, {"nearest_O_Å": 2.593, "its_metals": "Zn at 1.70 Å (3 O), Ga at 1.71 Å (3 O)", "other_H_Å": 2.286, "Bader_charge_e": -0.45}], "atoms_within_3.5_Å_of_the_moving_H_xyz": "H 0.00 0.00 0.00; In 0.80 1.42 -0.79; Ga -1.08 -1.62 0.06; H -0.79 -1.29 1.71; O 1.79 -1.61 0.32; O -0.86 1.14 -2.12; O -0.11 1.77 2.08; O -2.66 -0.70 -0.33; O -0.46 -2.21 -1.68; Zn -0.85 0.08 2.70; O 2.59 0.37 -1.39; In 1.62 -1.81 -1.73; Ga -2.64 1.22 -1.60; Zn 3.30 -0.34 0.29; O -2.87 1.86 0.15", "imaginary_wavenumber_cm⁻¹": 78}, "end": {"hydrogen_is": "two H on metals", "hydrogen": [{"nearest_O_Å": 2.403, "its_metals": "Ga at 1.58 Å (3 O), In at 2.18 Å (5 O)", "other_H_Å": 2.47, "Bader_charge_e": -0.43}, {"nearest_O_Å": 2.605, "its_metals": "Zn at 1.67 Å (3 O), Zn at 1.80 Å (4 O)", "other_H_Å": 2.47, "Bader_charge_e": -0.42}]}, "end_over_the_start_eV": {"r²SCAN": 0.19, "HSE06": 0.37, "DD-PBE0": 0.43, "HISS": 0.64, "HSE06, relaxed": 0.36}, "barrier_eV": {"r²SCAN": 0.39, "HSE06": 0.44, "DD-PBE0": 0.47, "HSE06, relaxed": 0.44}, "barrier's_range_across_methods": {"eV": 0.15, "percent_of_their_mean": 32}, "zero-point_change_eV": -0.02, "rates": {"100 °C": {"prefactor_THz": 15.0, "log10_of_the_rate_per_second": {"r²SCAN": 8.0, "HSE06": 7.2, "DD-PBE0": 6.8, "HISS": 6.0, "HSE06, relaxed": 7.2}, "range_in_decades": 2.0, "H's_rate_over_D's": 1.0}, "250 °C": {"prefactor_THz": 14.0, "log10_of_the_rate_per_second": {"r²SCAN": 9.4, "HSE06": 8.9, "DD-PBE0": 8.6, "HISS": 8.0, "HSE06, relaxed": 8.9}, "range_in_decades": 1.4, "H's_rate_over_D's": 1.0}, "400 °C": {"prefactor_THz": 13.0, "log10_of_the_rate_per_second": {"r²SCAN": 10.2, "HSE06": 9.8, "DD-PBE0": 9.6, "HISS": 9.1, "HSE06, relaxed": 9.8}, "range_in_decades": 1.1, "H's_rate_over_D's": 1.0}}, "notes": ["In DD-PBE0 and HISS there is little or no barrier back, so the end wouldn't last."]}, {"hop": "from two H on metals to one H on metal and a hydroxyl", "saddles_on_the_way": 1, "H_moves_Å": [0.12, 2.21], "film's_change": {"furthest_move": "O by 1.42 Å", "move_over_0.5_Å": "3 O and 2 Zn", "bonds_broken": "2 In–O and 3 Zn–O", "bonds_made": "1 In–O and 1 Zn–O"}, "saddle": {"its_unstable_mode_moves_most": "H", "hydrogen": [{"nearest_O_Å": 2.36, "its_metals": "In at 1.74 Å (5 O)", "other_H_Å": 3.802, "Bader_charge_e": -0.36}, {"nearest_O_Å": 1.403, "next_O_Å": 2.83, "between_those_O_Å": 3.15, "nearest_O's_metals": "Zn at 1.92 Å (4 O), Zn at 1.96 Å (4 O), Zn at 1.99 Å (4 O)", "its_metals": "Ga at 1.79 Å (3 O)", "other_H_Å": 3.802, "Bader_charge_e": 0.1}], "atoms_within_3.5_Å_of_the_moving_H_xyz": "H 0.00 0.00 0.00; O 0.91 -0.45 0.97; Ga -1.04 0.29 -1.42; Zn 2.60 0.09 0.08; Zn 0.55 0.25 2.72; O 2.14 1.13 -1.46; Zn 1.58 -2.28 0.72; O -2.38 -1.24 1.23; O -1.75 -1.52 -1.85; Zn -0.56 2.73 1.60; O -0.25 -0.01 -3.23; O -2.24 1.70 -1.93; O -0.12 -3.30 0.94; O 2.93 -1.81 -0.60", "imaginary_wavenumber_cm⁻¹": 1174}, "end": {"hydrogen_is": "one H on metal and a hydroxyl", "hydrogen": [{"nearest_O_Å": 2.39, "its_metals": "In at 1.72 Å (5 O)", "other_H_Å": 4.425, "Bader_charge_e": -0.35}, {"nearest_O_Å": 0.98, "next_O_Å": 2.09, "between_those_O_Å": 3.03, "nearest_O's_metals": "Zn at 1.99 Å (4 O), Zn at 1.99 Å (4 O), Zn at 2.09 Å (4 O)", "other_H_Å": 4.425, "Bader_charge_e": 0.6}], "trapped_electrons": {"of_the_highest_filled_level": "Ga with 3 O has 23% (and gains 0.72 e), Zn with 3 O has 18% (and gains 0.37 e)", "closest_of_those_metals": "Ga–Zn at 2.65 Å, against 3.37 in the perfect film"}}, "end_over_the_start_eV": {"r²SCAN": 0.28, "HSE06": 0.18, "DD-PBE0": 0.21, "HISS": 0.33, "HSE06, relaxed": 0.18}, "barrier_eV": {"r²SCAN": 1.1, "HSE06": 1.18, "DD-PBE0": 1.25, "HISS": 1.47, "HSE06, relaxed": 1.19}, "barrier's_range_across_methods": {"eV": 0.38, "percent_of_their_mean": 31}, "zero-point_change_eV": -0.07, "rates": {"100 °C": {"prefactor_THz": 300.0, "log10_of_the_rate_per_second": {"r²SCAN": -0.3, "HSE06": -1.5, "DD-PBE0": -2.3, "HISS": -5.4, "HSE06, relaxed": -1.6}, "range_in_decades": 5.1, "H's_rate_over_D's": 3.3}, "250 °C": {"prefactor_THz": 110.0, "log10_of_the_rate_per_second": {"r²SCAN": 3.5, "HSE06": 2.6, "DD-PBE0": 2.1, "HISS": -0.1, "HSE06, relaxed": 2.6}, "range_in_decades": 3.6, "H's_rate_over_D's": 2.1}, "400 °C": {"prefactor_THz": 77.0, "log10_of_the_rate_per_second": {"r²SCAN": 5.7, "HSE06": 5.0, "DD-PBE0": 4.6, "HISS": 2.9, "HSE06, relaxed": 5.0}, "range_in_decades": 2.8, "H's_rate_over_D's": 1.8}}}, {"hop": "from two H on metals to H₂", "saddles_on_the_way": 1, "H_moves_Å": [0.49, 2.04], "film's_change": {"furthest_move": "Zn by 1.93 Å", "move_over_0.5_Å": "6 Zn, 4 O and 2 In", "bonds_broken": "4 In–O and 7 Zn–O", "bonds_made": "5 In–O and 2 Zn–O"}, "saddle": {"its_unstable_mode_moves_most": "H", "hydrogen": [{"nearest_O_Å": 2.705, "its_metals": "In at 1.90 Å (5 O)", "other_H_Å": 1.022, "Bader_charge_e": -0.27}, {"nearest_O_Å": 2.622, "its_metals": "Zn at 1.93 Å (2 O), Ga at 2.00 Å (3 O)", "other_H_Å": 1.022, "Bader_charge_e": -0.11}], "atoms_within_3.5_Å_of_the_moving_H_xyz": "H 0.00 0.00 0.00; H 0.35 0.90 -0.34; Zn 0.84 -1.52 0.83; Ga -1.26 -1.41 -0.64; O 2.13 -1.43 -0.52; O -2.66 -0.27 -0.86; In 1.02 1.92 -1.79; Zn -0.96 0.91 2.56; O -0.57 -1.78 -2.41; O -0.22 2.50 1.76; O -0.83 1.45 -2.74; In 1.55 -1.60 -2.48; Zn 3.34 0.06 -0.30", "imaginary_wavenumber_cm⁻¹": 550}, "end": {"hydrogen_is": "H₂", "hydrogen": [{"nearest_O_Å": 2.039, "its_metals": "In at 2.37 Å (5 O)", "other_H_Å": 0.761, "Bader_charge_e": 0.03}, {"nearest_O_Å": 2.489, "its_metals": "In at 2.30 Å (5 O)", "other_H_Å": 0.761, "Bader_charge_e": -0.06}], "trapped_electrons": {"of_the_highest_filled_level": "Zn with 2 O has 20% (and gains 0.56 e), Ga with 3 O has 17% (and gains 0.60 e)", "closest_of_those_metals": "Zn–Ga at 2.42 Å, against 2.79 in the perfect film"}}, "end_over_the_start_eV": {"r²SCAN": 1.34, "HSE06": 1.44, "DD-PBE0": 1.47, "HISS": 1.51, "HSE06, relaxed": 1.41}, "barrier_eV": {"r²SCAN": 1.79, "HSE06": 1.91, "DD-PBE0": 1.95, "HISS": 1.97, "HSE06, relaxed": 1.9}, "barrier's_range_across_methods": {"eV": 0.18, "percent_of_their_mean": 9}, "zero-point_change_eV": 0.0, "rates": {"100 °C": {"prefactor_THz": 19.0, "log10_of_the_rate_per_second": {"r²SCAN": -11.0, "HSE06": -12.5, "DD-PBE0": -13.1, "HISS": -13.4, "HSE06, relaxed": -12.4}, "range_in_decades": 2.4, "H's_rate_over_D's": 2.0}, "250 °C": {"prefactor_THz": 16.0, "log10_of_the_rate_per_second": {"r²SCAN": -4.1, "HSE06": -5.2, "DD-PBE0": -5.6, "HISS": -5.8, "HSE06, relaxed": -5.1}, "range_in_decades": 1.7, "H's_rate_over_D's": 1.7}, "400 °C": {"prefactor_THz": 15.0, "log10_of_the_rate_per_second": {"r²SCAN": -0.3, "HSE06": -1.1, "DD-PBE0": -1.4, "HISS": -1.6, "HSE06, relaxed": -1.0}, "range_in_decades": 1.3, "H's_rate_over_D's": 1.5}}}]}], "note_on_the_runs": "A run of rough relaxations has up to four, with the time of all and the steps of the longest.", "run_times": ["rough r²SCAN relaxations of a search, in our DFT code, 24 runs (169 atoms): 246 to 845 s each on 8 vCPUs (AMD EPYC, Intel Xeon).", "rough r²SCAN bands, with their saddles and descents, in our DFT code, 39 runs (169 atoms): 109 to 2,735 s each on 8 vCPUs (AMD EPYC).", "r²SCAN saddle search and single point, in our DFT code, 4 runs (169 atoms): 315 to 400 s each on 8 vCPUs (AMD EPYC).", "single points in HSE06, DD-PBE0, HISS, with the search for lower states, in our DFT code, 6 runs (169 atoms): 41 to 124 s each on one H200.", "HSE06 saddle search and single point, in our DFT code, 3 runs (169 atoms): 30 to 41 s each on one H200.", "r²SCAN relaxation and single point, in our DFT code, 3 runs (169 atoms): 210 to 282 s each on 8 vCPUs (AMD EPYC).", "HSE06 relaxation and single point, in our DFT code, 3 runs (169 atoms): 23 to 36 s each on one H200.", "the whole cell's rough r²SCAN force constants, by finite differences, in our DFT code, 4 runs (169 atoms): 161 to 185 s each on one H200."]}